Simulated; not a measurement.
{"formula": "Ta8Nb3", "space_group": "C2/m", "property": "plasma frequency and Fermi velocity", "method": {"name": "r²SCAN", "program": "The DFT code and BoltzTraP2 26.3.1", "known_error": "In our tests on 28 metals, its plasma frequencies missed the measured ones by 13% in the median and were mostly too high, most of all in the magnets Fe and FeSn, at 1.7 and 2.6 times the measured."}, "caution": "Some of these results are doubtful; see the notes after them.", "values": {"plasma_frequency_eV": null, "rms_fermi_velocity_1e5_m_per_s": null, "resistivity_times_mean_free_path_1e-16_ohm_m2": null}, "structure": {"cell": {"a": 15.496, "b": 4.672, "c": 5.48, "beta": 90.12}, "sites": [["Ta", "4i", 0.0914, 0, 0.4511], ["Ta", "4i", 0.1814, 0, 0.9093], ["Ta", "4i", 0.2745, 0, 0.3674], ["Ta", "4i", 0.456, 0, 0.2695], ["Nb", "2a", 0, 0, 0], ["Nb", "4i", 0.362, 0, 0.8188]], "relaxed_in": "r²SCAN", "starting_structure": "a guess, made by putting other elements into another crystal's structure, and relaxing or resizing it with learned potentials"}, "ground_state": {"method": "r²SCAN", "program": "dft", "energy_above_hull_meV_per_atom": 7, "magnetic_order": "none"}, "notes_on_the_results": {"notes": ["The sums over the Fermi surface are at 300 K, without spin–orbit coupling. The plasma frequency is Drude's, unscreened. All electrons are taken to have one mean free path λ, which isn't calculated. Correlations that make electrons heavier are left out. The figures below failed a check, so they are only a guide, and aren't given as values.", "The plasma frequency is 7.30 eV at 4° from the normal to the bc plane, 6.75 at 4° from c and 6.66 along b, with a root mean square of 6.91. The root-mean-square velocity is 5.13 × 10⁵ m/s. On their own k-mesh, these sums have 1.25 states per eV and atom at the Fermi level.", "The resistivity times λ is 5.24 × 10⁻¹⁶ Ω m² at 3° from a, 5.98 along b and 5.99 at 3° from the normal to the ab plane, with a harmonic mean of 5.72.", "These figures aren't quite converged: between the two densest k-meshes that were used, the lowest, the middle and the highest plasma frequency differ by 0.23, 0.22 and 0.20 eV, and their root mean square by 3%.", "These figures fail our check of the slopes at some points, where the interpolated ones are about 9% too shallow."]}, "run_times": {"this_property": ["r²SCAN single point with band energies, 26 runs (11 atoms, 216 k-points): from 13 s (bands at 112 k-points) to 82 s (bands at 1,168 k-points) on 16 vCPUs, summing to 15 min.", "BoltzTraP2, band interpolation and Boltzmann transport, 4 runs (11 atoms): from 5 s (12 bands, 112 irreducible k-points) to 26 s (13 bands, 2,187 irreducible k-points) on 4 vCPUs (Intel Xeon), summing to 45 s.", "BoltzTraP2, band interpolation and Boltzmann transport, 2 runs (11 atoms, 13 bands): 90 s (5,926 irreducible k-points) and 8.7 min (12,844 irreducible k-points) on 32 vCPUs (AMD EPYC).", "Together these used 9.4 vCPU-hours."]}}